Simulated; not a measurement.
{"series": "Adsorption of AlMe2Cl on GaN(10-10)", "what_changes": "how the surface is ended", "about": "These values are gathered from the members' own records, and the series may have further members that aren't given here. A pair of members is compared in the methods that have both. The methods disagree on it if two put it in opposite orders, each by more than any stated margin, and it's otherwise too close to tell if one is within that margin. Signs are counted likewise. A percentage is null where the mean size is within the margin. Agreement between methods doesn't show that they're right.", "quantities": [{"quantity": "adsorption energy, in eV", "methods_and_checks": ["Plane-wave PAW DFT, with one adsorbate in a periodic slab's cell. A learned potential proposed the poses, r²SCAN+rVV10 relaxed the best, and the other functionals took its lowest structure, which they relaxed again on metals and left as it was elsewhere, so another form may be lower in them. Each value is for the lowest structure found in which the adsorbate stays whole, counted from the clean slab and the free adsorbate, and is negative for binding. A member that reacted in every start, or in effect in its lowest structure, is missing. Reactions weren't searched for and no barrier was calculated, so a member with no remark on a lower product may be only metastable too. Members can also differ in their cell, as each one's coverage shows, and unlike surfaces in their slab's thickness and in how fully they're ended."], "members": [{"member": "bare GaN(10-10)", "note": "1.0 per nm²; Al bonded to the surface's N at 1.91 Å; counted from the monomer, though its vapour can be largely dimers; the search also met a lower product of a reaction, at -3.60 eV in r²SCAN+rVV10; its class is unchecked against measurements", "r²SCAN+rVV10": -2.95, "rev-vdW-DF2": -2.62, "RPBE-D3": -2.57, "HSE06-D3": -3.19, "ωB97M-V": -3.05}, {"member": "GaN(10-10), with one F on each top Ga and one H on each top N", "note": "1.0 per nm²; Al bonded to the surface's F at 1.89 Å, hydrogen-bonded; counted from the monomer, though its vapour can be largely dimers; the search also met a lower product of a reaction, at -2.63 eV in r²SCAN+rVV10; its class is unchecked against measurements", "r²SCAN+rVV10": -1.41, "rev-vdW-DF2": -1.16, "RPBE-D3": -1.1, "HSE06-D3": -1.43, "ωB97M-V": -1.42}, {"member": "GaN(10-10), with one NH₂ on each top Ga and one H on each top N", "note": "1.0 per nm²; Al bonded to the surface's N at 1.97 Å, hydrogen-bonded; counted from the monomer, though its vapour can be largely dimers; its class is unchecked against measurements", "r²SCAN+rVV10": -1.99, "rev-vdW-DF2": -1.73, "RPBE-D3": -1.8, "HSE06-D3": -2.08, "ωB97M-V": -1.99}, {"member": "GaN(10-10), with one OH on each top Ga and one H on each top N", "note": "1.0 per nm²; Al bonded to the surface's O at 1.86 Å, hydrogen-bonded; counted from the monomer, though its vapour can be largely dimers; its class is unchecked against measurements", "r²SCAN+rVV10": -1.95, "rev-vdW-DF2": -1.69, "RPBE-D3": -1.6, "HSE06-D3": -1.99, "ωB97M-V": -1.93}], "agreement": {"margin": 0.05, "all methods": {"on_each_member's_sign": {"agree": 4, "disagree": 0}, "on_each_pair's_order": {"agree": 5, "disagree": 0, "too_close_to_tell": 1}}, "rev-vdW-DF2 against r²SCAN+rVV10": {"on_each_member's_sign": {"agree": 4, "disagree": 0}, "on_each_pair's_order": {"agree": 5, "disagree": 0, "too_close_to_tell": 1}, "mean_difference": 0.275, "mean_absolute_difference_as_percent_of_the_mean_size": 13.3, "mean_absolute_difference_in_changes_between_members_as_percent_of_their_mean_size": 5.2}, "RPBE-D3 against r²SCAN+rVV10": {"on_each_member's_sign": {"agree": 4, "disagree": 0}, "on_each_pair's_order": {"agree": 5, "disagree": 0, "too_close_to_tell": 1}, "mean_difference": 0.307, "mean_absolute_difference_as_percent_of_the_mean_size": 14.8, "mean_absolute_difference_in_changes_between_members_as_percent_of_their_mean_size": 13.1}, "HSE06-D3 against r²SCAN+rVV10": {"on_each_member's_sign": {"agree": 4, "disagree": 0}, "on_each_pair's_order": {"agree": 5, "disagree": 0, "too_close_to_tell": 1}, "mean_difference": -0.0975, "mean_absolute_difference_as_percent_of_the_mean_size": 4.7, "mean_absolute_difference_in_changes_between_members_as_percent_of_their_mean_size": 15.2}, "ωB97M-V against r²SCAN+rVV10": {"on_each_member's_sign": {"agree": 4, "disagree": 0}, "on_each_pair's_order": {"agree": 5, "disagree": 0, "too_close_to_tell": 1}, "mean_difference": -0.0225, "mean_absolute_difference_as_percent_of_the_mean_size": 1.6, "mean_absolute_difference_in_changes_between_members_as_percent_of_their_mean_size": 7.9}}}]}